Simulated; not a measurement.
{"reaction": "Al(C2H5)3 + SiH4 → Al(C2H5)2(SiH3) + C2H6", "what": "Silylation in the gas: the SiH3 of SiH4 takes the place of C2H5 on Al, and that leaves with its H.", "about": "One reaction of two uncharged molecules in the gas. The first is a precursor for atomic layer or chemical vapour deposition, a fragment of one or the product of its earlier exchanges, and the other a co-reactant, etchant, by-product or radical that it may meet. Such reactions run where doses overlap, and are only analogues of those on a surface. The reaction was listed by rule, so the same pair may react faster in another way, and its molecules may never have been made. Each is taken as a monomer, though some, such as BH3 and many of Al's, dimerise. Formulas show which atoms are joined, and no multiple bonds.", "method": {"program": "PySCF 2.15.1, in Gaussian basis sets with density fitting. Elements beyond Kr have scalar-relativistic core potentials, and lighter ones no relativity.", "search": "The learned potential OrbMol-v2 searched each molecule's shapes, conformers and spins. It sought the path from random guesses with the bonds half made, and by drawing the free molecules together, and followed each saddle down on both sides. Isomers of one complex are taken to interconvert freely.", "structures": "The lowest few forms of each molecule and the lowest path's saddles were relaxed in ωB97X-D3(BJ), in def2-TZVP with def2-SVP on C and H. So were that path's intermediates, and the reactants' complex and the deepest one where the potential binds them by over 34 kJ/mol, in one whole spin. That functional also gave the harmonic vibrations (by finite differences), the dipoles, the Mayer bond orders and the Hirshfeld charges, whose free atoms are spherical, spin-restricted Hartree–Fock ones.", "energies": "Single points on those structures in def2-TZVPD, with no counterpoise correction. ωB97M-V is the main method, and each molecule has the spin that is lowest in it. Open shells are unrestricted, and so is a singlet saddle, pair's complex or molecule with a partly filled d shell, where ωB97X-D3(BJ) finds that lower. Those states were tested for stability only in that functional, from which the others start. The d⁰ molecules of Cr, Ru and Os were tested too, unless a doubt says otherwise, but are taken as open shells only where all four functionals prefer that by 8 kJ/mol or more, since exact exchange favours it. Other singlet molecules are restricted and untested. r²SCAN has no exact exchange, and usually puts barriers too low. Spin–orbit coupling is left out, but for the levels of free O, OH and halogen atoms, which are from separate first-order PBE0 runs in our DFT code.", "CCSD(T)": "On restricted Hartree–Fock orbitals with a frozen core, in def2-TZVPP, plus MP2's change on going to def2-QZVPP. It isn't extrapolated to a complete basis. Transition metals' outer s and p shells, and the d shells of Ga to Br and In to I, are correlated in these valence bases with no counterpoise correction, which overbinds their saddles and complexes (by up to 26 kJ/mol, or 39%, in a few tests in MP2).", "thermal_terms": "Ideal gases at 1 bar, of rigid rotors with unscaled harmonic vibrations, each in one conformer. The entropy of modes under about 100 cm⁻¹ is damped by Grimme's formula. All the methods share these terms.", "rates": "Transition-state theory from the free reactants over each saddle, with Eckart's tunnelling. That is in series with their meeting, as hard spheres 5 Å across, and with the products' parting, by detailed balance with such a meeting (or for a single product, with its falling apart at kT/h). They're forward rates, in the limit of high pressure, with any complex in a steady state. An error of 10 kJ/mol changes one eightfold at 300 °C. The shared entropies' error can be tenfold too, and isn't in the spread."}, "known_errors": ["Against measurements on small molecules, ωB97M-V missed three of our five marks. Its reaction enthalpies are off by 7 kJ/mol on average (8%) in 27 cases with no transition metal, which passed, and by 20 (24%) in 14 with one, which missed. Its 16 rates of abstraction are off threefold on average, which passed. Its 12 other rates are off twentyfold, and their changes between like cases by 106%, which missed. The worst are its only two of transition metals: Ti(NMe2)4 with NH3 is ten million times too slow, for no known reason, and Fe(CO)4 with H2, which changes spin, 20,000 times too fast. Its 20 activation energies are off by 7 kJ/mol (42%), which missed. In that order CCSD(T), which lacks that Ti case, is off by 6%, 16%, elevenfold, eightfold and 21%. Four more cases have no calculated rate. Nearly all the rates are of silanes and germanes, and none is of Mo, W, Ru, Rh or Ir, nor of an exchange between centres, a silylation, an addition to an oxo or a transfer of O.", "In 47 random cases with a rate, most of them small, a separate search from other random starts gave one over ten times higher in 1 (2%), by 300,000 times, and over ten times lower in 2.", "DFT refines only the potential's lowest saddle for a stage, unless that fails. "], "molecules": {"Al(C2H5)3": {"spin": "singlet", "reacting_bonds": ["Al–C 1.96 Å, order 1.03"], "charges_e": ["Al +0.57"], "dipole_D": 0.0, "symmetry_number": 3}, "SiH4": {"spin": "singlet", "reacting_bonds": ["H–Si 1.48 Å, order 0.96"], "dipole_D": 0.0, "symmetry_number": 12}, "Al(C2H5)2(SiH3)": {"spin": "singlet", "reacting_bonds": ["Al–Si 2.45 Å, order 0.93"], "charges_e": ["Al +0.49"], "dipole_D": 1.45, "symmetry_number": 1}, "C2H6": {"spin": "singlet", "reacting_bonds": ["H–C 1.10 Å, order 0.98"], "dipole_D": 0.0, "symmetry_number": 6}}, "reaction_enthalpy_at_298_K_kJ_mol": {"ωB97M-V": -6.9, "PW6B95-D3(BJ)": -18.5, "PBE0-D3(BJ)": -23.5, "r²SCAN-D4": -17.0, "CCSD(T)": -13.0, "range": "16.6 kJ/mol, 105% of their mean size", "signs": "agree"}, "of_which_zero_point_kJ_mol": 9.2, "reaction_entropy_at_298_K_J_mol_K": 21.8, "ωB97M-V_reaction_free_energy_at_1_bar_kJ_mol": {"100 °C": -15.1, "200 °C": -17.3, "300 °C": -19.4, "400 °C": -21.5}, "paths": [{"whole_spin": "singlet", "tries": 208, "path": "The lowest found. A lower one may exist.", "stages": [{"saddle_between": "the reactants' complex and the products' complex, by descents on the potential, whose saddle is like this one", "imaginary_mode_cm-1": "1369i", "enthalpy_over_the_free_reactants_at_298_K_kJ_mol": {"ωB97M-V": 122.1, "PW6B95-D3(BJ)": 106.5, "PBE0-D3(BJ)": 90.2, "r²SCAN-D4": 88.8, "CCSD(T)": 122.2, "range": "33.4 kJ/mol, 32% of their mean size", "signs": "agree"}, "of_which_zero_point_kJ_mol": 4.0, "entropy_at_298_K_J_mol_K": -137.1, "parting": ["Al–C 2.12 Å, order 0.65", "H–Si 1.87 Å, order 0.39"], "forming": ["Al–Si 2.63 Å, order 0.45", "H–C 1.52 Å, order 0.28"], "other_bonds_between_the_two": ["Al–H 1.66 Å, order 0.28"], "charge_on_the_first_reactants_atoms_e": 0.03, "structure_Å": "Al 0.00 0.00 0.00; C 1.97 -0.15 0.77; H 2.15 -0.62 1.74; H 2.15 -0.96 0.02; C 2.93 1.02 0.52; H 2.72 1.86 1.21; H 2.82 1.42 -0.50; H 3.98 0.74 0.65; C 0.06 1.07 -1.64; H 0.51 2.05 -1.43; H -0.98 1.28 -1.97; C 0.83 0.35 -2.75; H 0.38 -0.63 -3.00; H 0.87 0.93 -3.69; H 1.88 0.15 -2.46; C -1.01 -1.63 0.39; H -2.09 -1.42 0.30; H -0.79 -2.37 -0.41; C -0.70 -2.25 1.76; H -1.30 -3.15 1.96; H 0.36 -2.53 1.85; H -0.91 -1.54 2.58; Si -0.64 1.67 1.92; H 0.78 0.62 1.32; H -0.68 1.24 3.35; H -2.06 1.72 1.45; H -0.11 3.06 1.86"}]}], "rates": {"°C": [100, 200, 300, 400], "log10_rate_constant_cm3_per_molecule_and_s": {"ωB97M-V": [-30.0, -26.5, -24.1, -22.4], "PW6B95-D3(BJ)": [-27.9, -24.8, -22.7, -21.2], "PBE0-D3(BJ)": [-25.6, -23.0, -21.2, -19.9], "r²SCAN-D4": [-25.4, -22.8, -21.1, -19.8], "CCSD(T)": [-30.1, -26.5, -24.1, -22.4], "range": [4.7, 3.7, 3.0, 2.6]}, "ωB97M-V_log10_chance_per_collision": [-20.7, -17.2, -14.9, -13.2], "ωB97M-V_limited_at_300_°C_by": "a saddle", "ωB97M-V_tunnelling_factor_at_the_highest_saddle": [4.5, 2.3, 1.7, 1.5]}, "run_times": ["search over shapes, conformers and spins, with the learned potential OrbMol-v2, 4 runs (5 to 22 atoms): 12 to 98 s each on 4 vCPUs (AMD EPYC, Intel Xeon).", "ωB97X-D3(BJ) relaxations and vibrations, and single points in four functionals, in PySCF, 2 runs (19 to 22 atoms): 856 to 914 s each on 8 vCPUs (AMD EPYC).", "ωB97X-D3(BJ) relaxations and vibrations, and single points in four functionals, in PySCF, 2 runs (5 to 8 atoms): 24 to 34 s each on 4 vCPUs (AMD EPYC).", "search for a reaction's path, with the learned potential OrbMol-v2, 2 runs (27 atoms): 916 to 1,043 s each on 16 vCPUs (AMD EPYC).", "ωB97X-D3(BJ) saddle search and vibrations, and single points in four functionals, in PySCF (27 atoms): 1,668 s on 8 vCPUs (AMD EPYC).", "CCSD(T) in a triple-zeta basis, and MP2 in that and a quadruple-zeta one, in PySCF, 2 runs (22 to 27 atoms): 1,993 to 6,115 s each on 32 vCPUs (AMD EPYC).", "CCSD(T) in a triple-zeta basis, and MP2 in that and a quadruple-zeta one, in PySCF, 2 runs (5 to 8 atoms): 32 to 38 s each on 4 vCPUs (AMD EPYC, Intel Xeon).", "CCSD(T) in a triple-zeta basis, and MP2 in that and a quadruple-zeta one, in PySCF (19 atoms): 1,818 s on 16 vCPUs (AMD EPYC)."]}